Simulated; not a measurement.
{"formula": "SrB2Se4", "space_group": "P2_1/c", "property": "elastic stiffness", "method": {"name": "r²SCAN, from the stresses under strains of about 1% with the atoms relaxed, at 0 K", "program": "dft", "known_error": "In our tests of r²SCAN on semiconductors and insulators without moments, the bulk modulus was typically 6% from the measured one (167 crystals), and the shear modulus 4%, mostly too high (57)."}, "notes": ["The constants are the independent ones, in Voigt's notation, with x along a and y in the plane of a and b.", "The first three moduli are a polycrystal's, as Hill's means of Reuss's and Voigt's bounds, and they give the sound speeds and the Debye temperature. The hydrostatic bulk modulus is a single crystal's, in the limit of zero pressure. The minimum conductivity is Cahill's estimate of what vibrations alone would carry in the same solid fully disordered, at high temperature, and isn't the crystal's.", "An elastically stable crystal can still have unstable vibrations.", "The remaining notes are on the crystal's structure and ground state.", "The gap in r²SCAN is typically 20 to 30% too narrow, by our tests."], "caution": "The crystal's structure or ground state is in some doubt; see the notes after the results.", "structure": {"cell": {"a": 6.808, "b": 15.038, "c": 6.51, "beta": 109.96}, "sites": [["Sr", "4e", 0.1873, 0.1034, 0.2906], ["B", "4e", 0.2711, 0.7269, 0.8295], ["B", "4e", 0.4672, 0.5834, 0.5771], ["Se", "4e", 0.0793, 0.7396, 0.0142], ["Se", "4e", 0.2601, 0.006, 0.8588], ["Se", "4e", 0.3751, 0.5973, 0.8446], ["Se", "4e", 0.4646, 0.197, 0.0496]], "relaxed_in": "r²SCAN", "starting_structure": "a guess, made by putting other elements into another crystal's structure, and relaxing or resizing it with learned potentials"}, "values": {"bulk_modulus_GPa": 41.4, "shear_modulus_GPa": 21.7, "young_modulus_GPa": 55.5, "poisson_ratio": 0.28, "elastically_stable": true, "elastic_constants_GPa": {"C11": 73.2, "C12": 27.0, "C13": 25.1, "C22": 88.9, "C23": 25.0, "C33": 71.8, "C44": 21.5, "C55": 21.3, "C66": 22.3, "C15": -2.9, "C25": -1.6, "C35": -16.0, "C46": -8.8}, "density_g_per_cm3": 4.51, "hydrostatic_bulk_modulus_GPa": 39.7, "bulk_modulus_bounds_GPa": [39.7, 43.1], "shear_modulus_bounds_GPa": [20.0, 23.5], "universal_anisotropy_index": 0.96, "bulk_over_shear_modulus": 1.91, "young_moduli_along_x_y_z_GPa": [60.1, 74.4, 49.6], "linear_compressibilities_along_x_y_z_per_TPa": [8.03, 5.8, 11.3], "longitudinal_sound_speed_km_per_s": 3.95, "transverse_sound_speed_km_per_s": 2.2, "mean_sound_speed_km_per_s": 2.45, "debye_temperature_K": 258, "minimum_lattice_thermal_conductivity_W_per_m_K": 0.58}, "ground_state": {"method": "r²SCAN", "program": "dft", "energy_above_hull_meV_per_atom": 20, "magnetic_order": "none"}, "notes_on_the_results": {"notes": ["The remaining notes are on the crystal's structure and ground state.", "Another structure of this formula, one from our own calculations in space group Cccm, lies 11 meV per atom below the crystal."]}, "run_times": {"this_property": ["r²SCAN relaxation in a fixed cell for the elastic constants, 9 runs (28 atoms, 30 k-points): from 27 s (3 steps) to 65 s (5 steps) on 16 vCPUs (Intel Xeon), summing to 8.1 min."]}}